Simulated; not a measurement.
{"material": "P6₃/mmc Zr(10-10) on Pnma YCrO₃(110)", "family": "metals on semiconductors and insulators", "design": {"substrate": "YCrO3", "film": "Zr", "fit": 1}, "method": "One abrupt interface between two stoichiometric slabs in vacuum, at 0 K, with the film strained to the substrate. Indices are on the axes of each space group's standard setting. Each crystal was relaxed beforehand in r²SCAN+rVV10 in VASP. The learned potential PET-MAD ranked its faces and endings, and with D3 chose the arrangement, and but for magnetic metals and some other magnets set the film's thinning and inner displacements and each slab's far face, which DFT holds as they are. r²SCAN+rVV10 in our DFT code (PAW, 480 eV, dipole correction) relaxed up to 6 Å on each side of the interface, and the same atoms of each slab alone, for up to three pairs of endings. The values are those of the pair with the highest work of separation less the cost of its two cuts, which is the potential's less what the bare slabs gain in DFT. Band edges are those of the unstrained bulk crystals in HSE06, plus any spin–orbit shift from r²SCAN in VASP, lined up by the atoms' potentials in each slab's middle, and followed to the interface along any field there.", "check_against_measurements": {"summary": "The barriers were compared with published measurements on 249 pairs, whatever face was measured and with a pair's two barriers related by its measured gap, and were 0.45 eV off for electrons and 0.53 for holes (root mean square), with the largest misses on wide gaps. Their differences between two substrates under one metal beat predicting none, though for electrons only narrowly without the gaps of over 5 eV, but those between two metals on one substrate didn't: they were 0.44 eV off against 0.38, though 70% of those measured at 0.2 eV or more had the right sign. The works were compared with those of 62 pairs, mostly from liquid drops on ceramics or glass and then raised by 28% (the median by which the solid metals' calculated surface energies exceed their liquids' measured surface tensions), and were 0.76 J/m² too high on average, most of all on nitrides, SiC and diamond, and their differences were worse than predicting none (1.04 against 0.54 J/m²). The dipole is unchecked. Where two metals' barriers were calculated to differ by 0.65 eV or more, the measured difference was typically a third of that, so a ranking of metals is the calculation's, and may not hold in real contacts. The 25 electron barriers that were calculated at 0.6 eV or less, with 1.5 eV or more for holes, were 0.5 eV too low on average. About a fifth of the library was added after this comparison: most of its magnets, ordered alloys and semimetals, every crystal of over 24 atoms, and those with Pr, Nd or a noble gas. Eleven electron barriers with those metals, seven of them Cr's, were then 0.77 eV off, or 0.43 without Cr on BN, which was 2.2 eV too low. Three more were stopped unfinished.", "properties": {"electron barrier": {"bar": "missed, with an error in a change of substrate of 0.63 eV, against a bar of 0.40 and 1.31 for predicting no change", "least_change_taken_as_resolved": "0.65 eV"}, "hole barrier": {"bar": "missed, with an error in a change of substrate of 0.80 eV, against a bar of 0.40 and 1.71 for predicting no change", "least_change_taken_as_resolved": "0.8 eV"}}, "failed": {"a barrier's change between two metals on one substrate": "an error of 0.44 eV, against a bar of 0.40 and 0.38 for predicting no change", "work of separation": "an error in a change of 1.04 J/m², against a bar of 0.45 and 0.54 for predicting no change"}}, "known_limit": "Against measurements of liquid metals on crystals with a gap, this method's works of separation did worse than predicting no change. They are those of ideal, clean faces, and can be many times the measured ones, above all on diamond, SiC and nitrides.", "warnings": ["HSE06 can miss a magnet's gap by over 1 eV. It makes those of iron(III)'s and chromium(III)'s oxides too wide, and those of manganese(II)'s compounds too narrow.", "Nothing tests how far the two crystals would react in time, or whether this interface could be grown. Other faces, endings or oxygen contents can give very different values."], "caution": "Some of these results are doubtful; see the notes after them.", "substrate": {"formula": "YCrO3", "space_group": "Pnma", "lattice_lengths_A": [5.527, 7.524, 5.227], "face": "(110)", "cells_in_the_ending": 1, "outer_planes_before_relaxing": "O₂, YO at 0.5 Å, Cr₂ at 1.3 Å, YO at 2.0 Å (the cut goes through a plane of YO₃, and leaves it partly filled, with O₂)", "on_the_relaxed_bare_face": "each element's outermost atom lies at a depth of 0.0 Å for O, 0.5 Å for Y and 1.2 Å for Cr", "space_group_note": "The group is that without the spins. The cell was relaxed in a magnetic order of lower symmetry.", "hse06_gap_eV": 4.43, "r2scan_rvv10_gap_without_spin_orbit_coupling_eV": 2.53, "spin_orbit_coupling_included": false, "bare_ionisation_energy_eV": 6.74, "bare_electron_affinity_eV": 2.31}, "film": {"formula": "Zr", "space_group": "P6_3/mmc", "lattice_lengths_A": [3.236, 3.236, 5.14], "face": "(10-10)", "cells_in_the_ending": 1, "outer_planes_before_relaxing": "Zr, Zr at 0.9 Å, Zr at 2.8 Å", "note": "The lattice lengths are the unstrained crystal's, and the bare levels the strained film's.", "bare_work_function_eV": 3.78}, "fit": "3 cells of Zr(10-10) on 1 of YCrO₃(110), with [0001] along [001], in 48.8 Å² and 120 atoms; the film is strained by +1.7% and −3.8% in the plane and +1.2% along its normal", "values": {"electron_barrier_eV": 1.16, "hole_barrier_eV": 3.27, "work_of_separation_J_per_m2": 3.38, "shortest_distance_across_A": 2.08, "interface_dipole_eV": 0.31}, "standard_errors": {}, "definitions": {"electron_barrier_eV": "The substrate's conduction edge less the Fermi level.", "hole_barrier_eV": "The Fermi level less the substrate's valence edge.", "work_of_separation_J_per_m2": "The energy to part the interface into two relaxed slabs, with the film still strained.", "shortest_distance_across_A": "The shortest distance between an atom of the substrate and one of the film.", "interface_dipole_eV": "How far joining raises the film's levels against the substrate's, from where a common vacuum level puts them."}, "search": ["the learned potential PET-MAD, with D3's dispersion, relaxed 32 placings of 2 pairs of endings, and has a work of separation of 3.16 J/m² for this one", "YCrO₃ ends, before relaxing and in one cell of its face, in O₂, YO at 0.5 Å, Cr₂ at 1.3 Å, YO at 2.0 Å (the cut goes through a plane of YO₃, and leaves it partly filled, with O₂)", "Zr ends, before relaxing and in one cell of its face, in Zr, Zr at 0.9 Å, Zr at 2.8 Å", "the potential has no spin, and was given Ga in place of Cr"], "other_endings": ["in the same DFT with YCrO₃ ending in Y, O₂ at 0.4 Å, O at 0.8 Å, Cr₂ at 1.4 Å (the cut goes through a plane of YO₄, and leaves it partly filled, with O₂), which ranks 0.28 J/m² behind: electron barrier 0.76 eV, hole barrier 3.68 eV, dipole +2.32 eV and work of separation 3.11 J/m², with a bare ionisation energy of 5.14 eV for YCrO₃ and Zr–O nearest across (its joined cell's furthest atom, of O, moved 1.73 Å; less sure, for a field in a slab, states deep in a bare slab's gap, a rearranged joined cell and the start of a reaction or of mixing)"], "bonding": "shortest distance across 2.08 Å (Zr–O, the film's atom first); contacts within 1.17 times their covalent radii and 0.7 Å of both atoms' shortest: Zr–O 18.4 per nm² at 2.08–2.45 Å, Zr–Cr 4.1 per nm² at 2.76–2.86 Å", "magnetism": ["bulk YCrO₃ is antiferromagnetic, with 2.8 µB on Cr, which came lowest from 4 collinear starts in VASP's r²SCAN before it was relaxed, by 7 meV for each magnetic atom; longer and non-collinear orders weren't tried, and the real crystal's may differ", "in our DFT code's spheres, which differ from VASP's, its magnetic atoms nearest the interface have 2.7 µB on Cr, against 2.2 µB on Cr at the bare face; inside the slab they have 2.3 µB on Cr", "YCrO₃'s cells are counted as magnetic ones, and its slab's moments needn't cancel", "YCrO₃'s edges leave out spin–orbit coupling", "with spins started as in the bulk, the joined cell has 4.5 µB, and its parts 6.0"], "moments_of_the_structures_atoms_bohr_magnetons": [0.04, 0.04, 0.01, 0.05, 2.12, 2.14, 0.04, 0.01, 0.0, -0.01, -0.01, 0.01, 0.0, 0.01, -2.28, -2.29, -0.0, -0.0, -0.01, -0.0, -0.01, 0.0, 0.0, 0.01, 2.32, 2.34, 0.0, 0.0, 0.0, 0.0, -0.0, -0.0, 0.0, -0.0, -2.33, -2.33, 0.0, 0.0, 0.0, 0.0, 0.0, 0.0, 0.0, 0.0, 2.33, 2.33, -0.0, -0.0, -0.0, -0.0, -0.0, -0.0, -0.0, -0.0, -2.33, -2.33, 0.0, -0.0, -0.0, 0.0, -0.0, 0.0, 0.0, 0.0, 2.33, 2.34, 0.0, 0.0, 0.0, -0.0, 0.0, -0.01, 0.0, -0.0, -2.27, -2.29, 0.01, 0.0, 0.0, 0.03, 0.01, 0.01, 0.02, 0.01, 2.67, 2.67, 0.02, 0.02, 0.02, 0.02, -0.24, -0.08, -0.05, -0.01, 0.01, -0.01, -0.01, 0.05, 0.04, -0.04, -0.26, -0.06, -0.06, -0.02, -0.01, -0.0, -0.02, -0.02, -0.1, -0.02, -0.23, -0.1, -0.05, -0.01, -0.01, -0.03, 0.02, 0.11, -0.1, -0.2], "structure": {"cell_A": [[5.227, 0.0, 0.0], [0.0, 9.336, 0.0], [0.0, 0.0, 48.0]], "symbols": "O O Y O Cr Cr O Y O O O O Y O Cr Cr O Y O O O O Y O Cr Cr O Y O O O O Y O Cr Cr O Y O O O O Y O Cr Cr O Y O O O O Y O Cr Cr O Y O O O O Y O Cr Cr O Y O O O O Y O Cr Cr O Y O O O O Y O Cr Cr O Y O O Zr Zr Zr Zr Zr Zr Zr Zr Zr Zr Zr Zr Zr Zr Zr Zr Zr Zr Zr Zr Zr Zr Zr Zr Zr Zr Zr Zr Zr Zr", "substrate_atoms": 90, "positions_from_the_learned_potential_A": [[2.08, 7.22, 7.17], [4.45, 8.88, 7.58], [0.06, 6.87, 7.64], [4.15, 4.81, 7.71], [0.11, 3.84, 8.65], [2.82, 8.34, 8.38], [1.43, 2.61, 8.85], [0.03, 0.77, 9.21], [0.78, 5.46, 9.4], [3.72, 7.09, 9.6], [1.07, 8.14, 9.59], [3.08, 0.52, 9.63], [2.9, 5.06, 9.68], [4.17, 3.05, 9.96], [2.53, 2.13, 10.57], [0.09, 6.8, 10.68], [0.97, 1.17, 11.28], [2.53, 8.55, 11.45], [2.04, 3.78, 11.49], [4.24, 5.43, 11.71], [1.61, 6.51, 11.85], [4.68, 8.2, 11.92], [5.11, 3.38, 12.06], [3.6, 1.46, 12.21], [0.0, 0.48, 12.86], [2.61, 5.15, 12.86], [1.61, 8.84, 13.5], [0.1, 6.89, 13.67], [0.56, 2.11, 13.82], [3.62, 3.83, 13.96], [1.01, 4.83, 13.98], [3.17, 6.55, 14.13], [2.71, 1.77, 14.28], [4.22, 9.16, 14.45], [2.61, 8.18, 15.09], [0.0, 3.51, 15.09], [1.01, 7.2, 15.73], [2.52, 5.25, 15.9], [2.06, 0.48, 16.04], [4.22, 2.2, 16.19], [1.61, 3.19, 16.21], [4.67, 4.91, 16.36], [5.13, 0.14, 16.5], [3.62, 7.52, 16.67], [0.0, 6.54, 17.31], [2.61, 1.88, 17.31], [1.61, 5.57, 17.96], [0.1, 3.62, 18.12], [0.56, 8.18, 18.27], [3.62, 0.56, 18.42], [1.01, 1.56, 18.44], [3.17, 3.28, 18.59], [2.71, 7.84, 18.73], [4.22, 5.89, 18.9], [2.61, 4.91, 19.54], [0.0, 0.24, 19.54], [1.01, 3.93, 20.18], [2.52, 1.98, 20.35], [2.06, 6.54, 20.5], [4.22, 8.26, 20.64], [1.61, 9.26, 20.67], [4.67, 1.64, 20.81], [5.13, 6.2, 20.96], [3.62, 4.25, 21.13], [0.0, 3.27, 21.74], [2.61, 7.96, 21.78], [1.56, 2.24, 22.39], [0.09, 0.35, 22.59], [0.56, 4.92, 22.71], [3.66, 6.66, 22.91], [1.05, 7.66, 22.94], [3.15, 0.02, 23.14], [2.71, 4.63, 23.11], [4.19, 2.61, 23.38], [2.56, 1.67, 23.99], [0.04, 6.33, 23.97], [0.93, 0.72, 24.78], [2.54, 8.13, 24.94], [1.93, 3.32, 24.76], [4.33, 4.93, 25.12], [1.67, 6.04, 25.1], [4.74, 7.77, 25.35], [5.12, 2.82, 25.37], [3.49, 1.14, 25.73], [5.16, 0.05, 26.45], [2.65, 4.48, 26.12], [1.79, 8.55, 27.19], [0.26, 6.32, 26.92], [0.17, 4.62, 28.51], [3.3, 6.16, 27.32], [0.4, 5.95, 40.83], [3.02, 4.38, 39.83], [0.4, 4.39, 38.11], [3.01, 2.83, 37.09], [0.4, 5.95, 35.3], [3.02, 4.39, 34.27], [0.41, 4.27, 32.48], [3.03, 2.72, 31.21], [0.49, 6.06, 30.06], [3.16, 4.47, 28.74], [0.4, 9.06, 40.83], [3.02, 7.49, 39.83], [0.4, 7.5, 38.11], [3.01, 5.95, 37.09], [0.4, 9.06, 35.3], [3.02, 7.5, 34.27], [0.41, 7.55, 32.57], [3.08, 5.92, 31.57], [0.28, 9.12, 29.21], [2.94, 7.55, 28.74], [0.4, 2.83, 40.83], [3.02, 1.27, 39.83], [0.4, 1.28, 38.11], [3.01, 9.06, 37.09], [0.4, 2.84, 35.3], [3.02, 1.28, 34.27], [0.39, 1.25, 32.42], [2.93, 9.1, 31.23], [0.41, 2.74, 29.51], [3.0, 1.3, 27.92]], "relaxed_positions_A": [[2.08, 7.22, 7.17], [4.45, 8.88, 7.58], [0.06, 6.87, 7.64], [4.15, 4.81, 7.71], [0.11, 3.84, 8.65], [2.82, 8.34, 8.38], [1.43, 2.61, 8.85], [0.03, 0.77, 9.21], [0.78, 5.46, 9.4], [3.72, 7.09, 9.6], [1.07, 8.14, 9.59], [3.08, 0.52, 9.63], [2.9, 5.06, 9.68], [4.17, 3.05, 9.96], [2.53, 2.13, 10.57], [0.09, 6.8, 10.68], [0.97, 1.17, 11.28], [2.53, 8.55, 11.45], [2.04, 3.78, 11.49], [4.24, 5.43, 11.71], [1.61, 6.51, 11.85], [4.68, 8.2, 11.92], [5.11, 3.38, 12.06], [3.6, 1.46, 12.21], [0.0, 0.48, 12.86], [2.61, 5.15, 12.86], [1.61, 8.84, 13.5], [0.1, 6.89, 13.67], [0.56, 2.11, 13.82], [3.62, 3.83, 13.96], [1.01, 4.83, 13.98], [3.17, 6.55, 14.13], [2.71, 1.77, 14.28], [4.22, 9.16, 14.45], [2.61, 8.18, 15.09], [0.0, 3.51, 15.09], [1.01, 7.2, 15.73], [2.52, 5.25, 15.9], [2.06, 0.48, 16.04], [4.22, 2.2, 16.19], [1.61, 3.19, 16.21], [4.67, 4.91, 16.36], [5.13, 0.14, 16.5], [3.62, 7.52, 16.67], [0.0, 6.54, 17.31], [2.61, 1.88, 17.31], [1.61, 5.57, 17.96], [0.1, 3.62, 18.12], [0.56, 8.18, 18.27], [3.62, 0.56, 18.42], [1.01, 1.56, 18.44], [3.17, 3.28, 18.59], [2.71, 7.84, 18.73], [4.22, 5.89, 18.9], [2.61, 4.91, 19.54], [0.0, 0.24, 19.54], [1.01, 3.93, 20.18], [2.52, 1.98, 20.35], [2.06, 6.54, 20.5], [4.22, 8.26, 20.64], [1.61, 9.26, 20.67], [4.67, 1.64, 20.81], [5.13, 6.2, 20.96], [3.62, 4.25, 21.13], [0.0, 3.27, 21.76], [2.62, 7.94, 21.78], [1.6, 2.27, 22.4], [0.09, 0.34, 22.58], [0.57, 4.92, 22.69], [3.64, 6.62, 22.86], [1.01, 7.65, 22.9], [3.17, -0.02, 23.1], [2.71, 4.59, 23.15], [4.21, 2.59, 23.35], [2.58, 1.64, 24.0], [0.02, 6.32, 23.96], [0.97, 0.71, 24.68], [2.5, 8.12, 24.9], [1.99, 3.26, 24.85], [4.37, 4.91, 25.07], [1.63, 6.06, 25.05], [4.67, 7.69, 25.3], [5.12, 2.81, 25.38], [3.53, 1.01, 25.73], [5.15, 0.04, 26.38], [2.61, 4.56, 26.1], [1.59, 8.61, 27.2], [0.14, 6.23, 26.85], [0.07, 4.6, 28.52], [3.12, 6.0, 27.3], [0.39, 5.92, 40.8], [3.01, 4.35, 39.81], [0.39, 4.36, 38.09], [3.0, 2.81, 37.06], [0.39, 5.92, 35.27], [3.01, 4.36, 34.24], [0.41, 4.31, 32.45], [3.0, 2.72, 31.25], [0.37, 6.03, 30.03], [3.1, 4.41, 28.81], [0.39, 9.03, 40.8], [3.01, 7.47, 39.81], [0.39, 7.48, 38.09], [3.0, 5.92, 37.06], [0.39, 9.04, 35.27], [3.01, 7.48, 34.24], [0.41, 7.51, 32.57], [3.02, 5.96, 31.54], [0.23, 9.03, 29.2], [2.84, 7.52, 28.69], [0.39, 2.81, 40.8], [3.01, 1.24, 39.81], [0.39, 1.25, 38.09], [3.0, 9.03, 37.06], [0.39, 2.81, 35.27], [3.01, 1.25, 34.24], [0.38, 1.25, 32.41], [2.84, 9.08, 31.21], [0.37, 2.71, 29.46], [2.83, 1.24, 27.85]], "largest_force_eV_per_A": 0.074}, "notes_on_the_results": {"warnings": ["The slab of YCrO₃ carries a field, by which its levels are put 0.25 eV lower at the interface than in its middle. The values are less sure for that.", "Alone, the slab of YCrO₃ has states deep in its gap, as a face that isn't fully reconstructed does. Its bare levels, the dipole and the work may therefore be far from a real surface's, and so may the line-up where the crystals hardly bond.", "The joined cell has rearranged, moving an atom of O in YCrO₃ by 1.5 Å, and another search could end elsewhere.", "The crystals have begun to react or mix, and the values include that. These atoms have lost at least half of their shortest bonds to their own crystal, and are bonded to the other: 1 O of YCrO₃ (from Cr to Zr)."]}, "run_times": ["structure search with the learned potential PET-MAD and D3 (120 atoms): 422 s on 16 vCPUs (AMD EPYC).", "r²SCAN+rVV10 potentials and edges of a bulk crystal in our DFT code (20 atoms): 12 s on 16 vCPUs (AMD EPYC).", "HSE06 band edges of a bulk crystal in our DFT code (20 atoms): 19 s on 16 vCPUs (AMD EPYC).", "r²SCAN+rVV10 relaxation of a slab in our DFT code, 7 runs (30 to 120 atoms): 81 to 3,848 s each on 16 vCPUs (AMD EPYC, Intel Xeon).", "r²SCAN+rVV10 single point of a slab in our DFT code, 2 runs (120 atoms): 1,188 to 1,371 s each on 60 vCPUs (Intel Xeon).", "r²SCAN+rVV10 single point of a slab in our DFT code, 3 runs (30 to 90 atoms): 29 to 564 s each on 16 vCPUs (AMD EPYC)."]}